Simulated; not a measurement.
{"formula": "LaMn4Si2", "space_group": "P4_2/mnm", "property": "magnetic ground state among collinear orders", "method": {"name": "r²SCAN", "program": "dft", "known_error": "On metals of V to Ni other than oxides and halides in our tests, it told rightly whether a magnet has a net moment or is an antiferromagnet in 82 of 96, made strong magnets' net moments 14% too large on average, and gave moments to 13 of 22 that have no magnetic order. Its competing phases and elements may have used any of our builds. Put on one zero, their energies agreed within 0.13 meV per atom in nine of ten, but about one magnetic run in fifty ended in another state."}, "notes": ["The moments are spins alone, and a site's is that within a sphere whose radius is about 0.4 of its atom's shortest bond.", "Plain r²SCAN's moments in the antiferromagnetic metals that we tested were about right where the measured ones are large, but 1 to 2 μB too high where those are about 2 μB or less. Plain r²SCAN also gives moments, small or large, to many metals that have no magnetic order.", "r²SCAN's large moments on Mn made several metals' volumes over 5% too large in our tests."], "caution": "Some of these results are doubtful; see the notes after them.", "values": {"magnetic_order": "antiferromagnetic", "kind_of_order_is_decided_in_this_method": true, "net_moment_μB_per_formula_unit": 0.0, "site_moments_μB": {"La": [0.14, -0.14], "Mn": [3.66, -3.66], "Si": [0.04, -0.04]}, "list_of_orders": [{"order": "the ground state's order (spins opposed in all of the Mn–Mn pairs at 2.76 Å, none at 2.81 Å and none at 2.97 Å)", "energy_meV_per_magnetic_atom": -182}, {"order": "spins opposed in 3/4 of the Mn–Mn pairs at 2.76 Å, 1/4 at 2.81 Å and 1/4 at 2.97 Å", "energy_meV_per_magnetic_atom": -126}, {"order": "spins opposed in 3/4 of the Mn–Mn pairs at 2.76 Å, half at 2.81 Å and half at 2.97 Å", "energy_meV_per_magnetic_atom": -107}, {"order": "spins opposed in half of the Mn–Mn pairs at 2.76 Å, all at 2.81 Å and none at 2.97 Å", "energy_meV_per_magnetic_atom": -98}, {"order": "parallel spins", "energy_meV_per_magnetic_atom": 0}]}, "structure": {"cell": {"a": 7.861, "c": 3.941}, "sites": [["La", "2a", 0, 0, 0], ["Mn", "8i", 0.1544, 0.5859, 0], ["Si", "4f", 0.2846, 0.2846, 0]], "relaxed_in": "r²SCAN", "starting_structure": "a guess, made by putting other elements into a known structure and scaling its cell"}, "ground_state": {"method": "r²SCAN", "program": "dft", "energy_above_hull_meV_per_atom": 8}, "notes_on_the_results": {"notes": ["By their coarse meshes of k-points, the list's energies can be several meV off.", "Spins are opposed in 4/5 of the Mn–Mn pairs at 2.78 Å and in none at 2.89 Å. The spins form alternating (001) layers, 2.0 Å apart.", "This is the lowest state found from 37 collinear starts. The list's distances and energies, per Mn, are from rougher runs with fewer k-points, on the structure relaxed from parallel spins. With the two compared states relaxed and with the full k-points, this state lies 198 meV per Mn below parallel spins. The list leaves out further states, from −98 up."]}}